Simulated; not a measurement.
{"material": "P4₂/mnm RuIn₃(100) on I-43d Sc₄C₃(100)", "family": "junctions of semiconductors and insulators", "design": {"substrate": "Sc4C3", "film": "RuIn3", "fit": 1}, "method": "One abrupt interface between two stoichiometric slabs in vacuum, at 0 K, with the film strained to the substrate. Indices are on the axes of each space group's standard setting. Each crystal was relaxed beforehand in r²SCAN+rVV10 in VASP. The learned potential PET-MAD ranked its faces and endings, and with D3 chose the arrangement, and but for magnetic metals and some other magnets set the film's thinning and inner displacements and each slab's far face, which DFT holds as they are. r²SCAN+rVV10 in our DFT code (PAW, 480 eV, dipole correction) relaxed up to 6 Å on each side of the interface, and the same atoms of each slab alone, for up to three pairs of endings. The values are those of the pair with the highest work of separation less the cost of its two cuts, which is the potential's less what the bare slabs gain in DFT. That pair's bare substrate is then looked up in a table, made once beforehand, of the slabs that this library's calculations relaxed for the same cut of that face. The lowest in the same cell and on the same k-mesh is taken, unless one on another mesh, or in a smaller cell that tiles this one, is clearly lower. Any with more paired anions is passed over. The table's slab is run as it stands, in this cell and on this k-mesh, and here it's 0.25 J/m² lower than the search's own. So the work of separation, the substrate's bare levels and the dipole are that slab's. The bare film is the search's own, and may not be its lowest. The field that carries the joined cell's band edges to the interface is still fitted with the search's own slab. Band edges are those of the unstrained bulk crystals in HSE06, plus any spin–orbit shift, lined up by the atoms' potentials in each slab's middle, and followed to the interface along any field there. The spin–orbit shifts of RuIn₃ are from r²SCAN in VASP.", "check_against_measurements": {"summary": "The valence offsets were compared with published measurements on 103 pairs, whatever face was measured, and the conduction offsets on 40, many of them derived from measured gaps. They were 0.91 and 0.93 eV off (root mean square). Half of the valence offsets were within 0.38 eV, but 19 missed by over 1 eV, and the worst by 3.9 eV. Sorted afterwards, those with a face that is said to be made neutral by a partly filled plane, or with a warning of a field, did no better than predicting no change, and those with a gap of over 6 eV were about 1.2 eV off. The work and the dipole are unchecked. About a fifth of the library was added after this comparison: most of its magnets, ordered alloys and semimetals, every crystal of over 24 atoms, and those with Pr, Nd or a noble gas.", "properties": {"valence offset": {"bar": "missed, with a mean error in a change of 0.92 eV, against a bar of 0.35 and 1.76 for predicting no change", "least_change_taken_as_resolved": "0.95 eV"}, "conduction offset": {"bar": "missed, with a mean error in a change of 0.70 eV, against a bar of 0.35 and 1.42 for predicting no change", "least_change_taken_as_resolved": "0.95 eV"}}}, "warnings": ["Nothing tests how far the two crystals would react in time, or whether this interface could be grown. Other faces, endings or oxygen contents can give very different values."], "caution": "Some of these results are doubtful; see the notes after them.", "substrate": {"formula": "Sc4C3", "space_group": "I-43d", "lattice_lengths_A": [7.194, 7.194, 7.194], "face": "(100)", "cells_in_the_ending": 1, "outer_planes_before_relaxing": "C, Sc₂ at 0.4 Å, C at 0.9 Å, Sc₂ at 1.4 Å (the cut goes through a plane of C₂, and leaves it partly filled, with C)", "on_the_relaxed_bare_face": "each element's outermost atom lies at a depth of 0.0 Å for Sc and 0.9 Å for C", "hse06_gap_eV": 0.97, "r2scan_rvv10_gap_without_spin_orbit_coupling_eV": 0.53, "spin_orbit_coupling_included": false, "bare_ionisation_energy_eV": 3.13, "bare_electron_affinity_eV": 2.16}, "film": {"formula": "RuIn3", "space_group": "P4_2/mnm", "lattice_lengths_A": [7.008, 7.008, 7.279], "face": "(100)", "cells_in_the_ending": 1, "outer_planes_before_relaxing": "In, RuIn₂ at 1.1 Å, RuIn₂ at 2.4 Å (the cut goes through a plane of In₂, and leaves it partly filled, with In)", "on_the_relaxed_bare_face": "each element's outermost atom lies at a depth of 0.0 Å for In and 1.2 Å for Ru", "note": "The lattice lengths are the unstrained crystal's, and the bare levels the strained film's.", "hse06_gap_eV": 0.54, "r2scan_rvv10_gap_without_spin_orbit_coupling_eV": 0.38, "spin_orbit_coupling_included": true, "bare_ionisation_energy_eV": 4.57, "bare_electron_affinity_eV": 4.03}, "fit": "1 cell of RuIn₃(100) on 1 of Sc₄C₃(100), with [001] along [001], in 51.8 Å² and 147 atoms; the film is strained by +2.6% and −1.2% in the plane and −0.7% along its normal", "values": {"valence_offset_eV": -0.21, "conduction_offset_eV": -0.64, "work_of_separation_J_per_m2": null, "shortest_distance_across_A": 2.21, "interface_dipole_eV": 1.24, "alignment": "staggered (type II), with the lower conduction edge in RuIn₃ and the higher valence edge in Sc₄C₃"}, "standard_errors": {}, "definitions": {"valence_offset_eV": "The film's valence edge less the substrate's.", "conduction_offset_eV": "The film's conduction edge less the substrate's.", "work_of_separation_J_per_m2": "The energy to part the interface into two relaxed slabs, with the film still strained.", "shortest_distance_across_A": "The shortest distance between an atom of the substrate and one of the film.", "interface_dipole_eV": "How far joining raises the film's levels against the substrate's, from where a common vacuum level puts them."}, "search": ["Sc₄C₃ ends, before relaxing and in one cell of its face, in C, Sc₂ at 0.4 Å, C at 0.9 Å, Sc₂ at 1.4 Å (the cut goes through a plane of C₂, and leaves it partly filled, with C)", "RuIn₃ ends, before relaxing and in one cell of its face, in In, RuIn₂ at 1.1 Å, RuIn₂ at 2.4 Å (the cut goes through a plane of In₂, and leaves it partly filled, with In)"], "other_endings": [], "bonding": "shortest distance across 2.21 Å (In–C, the film's atom first); contacts within 1.17 times their covalent radii and 0.7 Å of both atoms' shortest: In–C 3.9 per nm² at 2.21–2.38 Å, Ru–C 1.9 per nm² at 2.25 Å, Ru–Sc 3.9 per nm² at 2.67–2.73 Å, In–Sc 13.5 per nm² at 2.88–3.48 Å", "structure": {"cell_A": [[7.194, 0.0, 0.0], [0.0, 7.194, 0.0], [0.0, 0.0, 61.44]], "symbols": "C Sc Sc C Sc Sc C C Sc Sc C Sc Sc C C Sc Sc C Sc Sc C C Sc Sc C Sc Sc C C Sc Sc C Sc Sc C C Sc Sc C Sc Sc C C Sc Sc C Sc Sc C C Sc Sc C Sc Sc C C Sc Sc C Sc Sc C C Sc Sc C Sc Sc C C Sc Sc C Sc Sc C C Sc Sc C Sc Sc C C Sc Sc C Sc Sc C In In In Ru Ru In In In In In In Ru Ru In In In In In In Ru Ru In In In In In In Ru Ru In In In In In In Ru Ru In In In In In In Ru Ru In In In In In In Ru Ru In In In", "substrate_atoms": 91, "positions_from_the_learned_potential_A": [[6.37, 4.83, 7.37], [4.6, 5.8, 6.83], [6.26, 2.55, 7.3], [5.19, 0.57, 7.71], [3.02, 0.51, 8.32], [0.07, 6.89, 7.98], [2.95, 5.46, 8.5], [0.98, 1.9, 8.33], [3.4, 3.33, 8.93], [0.57, 4.15, 8.96], [5.49, 3.53, 9.71], [5.12, 5.69, 9.84], [5.67, 1.4, 10.01], [3.5, 1.03, 10.38], [0.06, 6.43, 10.21], [1.33, 1.52, 10.62], [2.22, 5.86, 10.69], [1.81, 3.69, 11.09], [6.8, 3.94, 11.74], [3.95, 3.26, 11.76], [6.37, 1.78, 12.16], [4.54, 5.43, 12.08], [6.83, 6.83, 12.46], [3.96, 0.36, 12.46], [1.8, 0.0, 13.0], [1.44, 2.16, 13.54], [2.16, 5.03, 13.54], [0.0, 4.5, 13.9], [3.6, 2.7, 13.9], [5.03, 5.03, 14.26], [5.76, 2.16, 14.26], [5.4, 0.0, 14.8], [3.24, 0.36, 15.34], [0.36, 6.83, 15.34], [2.7, 5.4, 15.7], [0.9, 1.8, 15.7], [3.24, 3.24, 16.06], [0.36, 3.96, 16.06], [5.4, 3.6, 16.6], [5.03, 5.76, 17.14], [5.76, 1.44, 17.14], [3.6, 0.9, 17.5], [0.0, 6.29, 17.5], [1.44, 1.44, 17.86], [2.16, 5.76, 17.86], [1.8, 3.6, 18.4], [6.83, 3.96, 18.93], [3.96, 3.24, 18.93], [6.29, 1.8, 19.3], [4.5, 5.4, 19.3], [6.83, 6.83, 19.66], [3.96, 0.36, 19.66], [1.8, 0.0, 20.19], [1.44, 2.16, 20.73], [2.16, 5.03, 20.73], [0.0, 4.5, 21.09], [3.6, 2.7, 21.09], [5.03, 5.03, 21.45], [5.76, 2.16, 21.45], [5.4, 0.0, 21.99], [3.24, 0.36, 22.53], [0.36, 6.83, 22.53], [2.7, 5.4, 22.89], [0.9, 1.8, 22.89], [3.24, 3.24, 23.25], [0.36, 3.96, 23.25], [5.4, 3.6, 23.79], [5.03, 5.76, 24.33], [5.76, 1.44, 24.33], [3.61, 0.91, 24.66], [7.18, 6.32, 24.68], [1.46, 1.42, 25.0], [2.14, 5.77, 25.0], [1.76, 3.61, 25.66], [6.76, 3.97, 26.13], [3.94, 3.2, 26.19], [6.24, 1.82, 26.55], [4.51, 5.36, 26.48], [6.82, 6.83, 26.86], [4.01, 0.31, 26.83], [1.82, 0.01, 27.21], [1.29, 2.13, 27.71], [2.13, 5.06, 27.74], [7.17, 4.61, 28.32], [3.51, 2.9, 28.4], [4.93, 5.0, 28.68], [5.73, 2.11, 28.85], [5.11, 0.01, 29.01], [3.03, 0.94, 29.55], [0.06, 6.69, 29.82], [0.74, 1.5, 29.77], [1.18, 6.11, 54.61], [2.91, 1.71, 53.48], [6.62, 1.72, 53.48], [1.17, 3.79, 53.35], [4.77, 0.39, 52.08], [6.41, 5.34, 52.34], [3.13, 5.34, 52.34], [4.77, 2.85, 51.08], [1.17, 2.8, 51.02], [3.03, 0.3, 50.02], [6.51, 0.3, 50.02], [4.77, 5.27, 50.0], [1.17, 1.66, 48.67], [6.67, 3.95, 48.67], [2.92, 3.89, 48.66], [1.17, 6.39, 47.61], [4.78, 6.4, 47.6], [2.88, 1.64, 46.53], [6.64, 1.72, 46.54], [1.2, 3.94, 46.53], [4.79, 0.35, 45.19], [6.48, 5.24, 45.19], [3.05, 5.32, 45.18], [4.77, 2.8, 44.12], [1.18, 2.8, 44.12], [3.07, 0.36, 43.05], [6.52, 0.29, 43.06], [4.76, 5.26, 43.05], [1.17, 1.66, 41.71], [6.67, 3.95, 41.71], [2.92, 3.89, 41.7], [1.17, 6.39, 40.65], [4.78, 6.4, 40.64], [2.88, 1.64, 39.57], [6.64, 1.72, 39.58], [1.2, 3.94, 39.57], [4.79, 0.35, 38.23], [6.48, 5.24, 38.22], [3.05, 5.32, 38.22], [4.77, 2.8, 37.16], [1.18, 2.8, 37.16], [3.07, 0.36, 36.09], [6.52, 0.29, 36.1], [4.76, 5.26, 36.09], [1.19, 1.66, 34.73], [6.59, 3.81, 34.78], [2.91, 3.93, 34.75], [1.07, 6.44, 33.66], [4.77, 6.48, 33.77], [2.98, 1.7, 32.57], [6.83, 1.62, 32.12], [1.14, 3.94, 32.75], [4.85, 7.16, 31.24], [5.95, 4.64, 31.68], [2.93, 5.41, 31.42], [1.18, 3.61, 30.14]], "relaxed_positions_A": [[6.37, 4.83, 7.37], [4.6, 5.8, 6.83], [6.26, 2.55, 7.3], [5.19, 0.57, 7.71], [3.02, 0.51, 8.32], [0.07, 6.89, 7.98], [2.95, 5.46, 8.5], [0.98, 1.9, 8.33], [3.4, 3.33, 8.93], [0.57, 4.15, 8.96], [5.49, 3.53, 9.71], [5.12, 5.69, 9.84], [5.67, 1.4, 10.01], [3.5, 1.03, 10.38], [0.06, 6.43, 10.21], [1.33, 1.52, 10.62], [2.22, 5.86, 10.69], [1.81, 3.69, 11.09], [6.8, 3.94, 11.74], [3.95, 3.26, 11.76], [6.37, 1.78, 12.16], [4.54, 5.43, 12.08], [6.83, 6.83, 12.46], [3.96, 0.36, 12.46], [1.8, 0.0, 13.0], [1.44, 2.16, 13.54], [2.16, 5.03, 13.54], [0.0, 4.5, 13.9], [3.6, 2.7, 13.9], [5.03, 5.03, 14.26], [5.76, 2.16, 14.26], [5.4, 0.0, 14.8], [3.24, 0.36, 15.34], [0.36, 6.83, 15.34], [2.7, 5.4, 15.7], [0.9, 1.8, 15.7], [3.24, 3.24, 16.06], [0.36, 3.96, 16.06], [5.4, 3.6, 16.6], [5.03, 5.76, 17.14], [5.76, 1.44, 17.14], [3.6, 0.9, 17.5], [0.0, 6.29, 17.5], [1.44, 1.44, 17.86], [2.16, 5.76, 17.86], [1.8, 3.6, 18.4], [6.83, 3.96, 18.93], [3.96, 3.24, 18.93], [6.29, 1.8, 19.3], [4.5, 5.4, 19.3], [6.83, 6.83, 19.66], [3.96, 0.36, 19.66], [1.8, 0.0, 20.19], [1.44, 2.16, 20.73], [2.16, 5.03, 20.73], [0.0, 4.5, 21.09], [3.6, 2.7, 21.09], [5.03, 5.03, 21.45], [5.76, 2.16, 21.45], [5.4, 0.0, 21.99], [3.24, 0.36, 22.53], [0.36, 6.83, 22.53], [2.7, 5.4, 22.89], [0.9, 1.8, 22.89], [3.24, 3.24, 23.25], [0.36, 3.96, 23.25], [5.4, 3.6, 23.79], [5.03, 5.76, 24.33], [5.76, 1.44, 24.33], [3.61, 0.92, 24.65], [7.17, 6.32, 24.69], [1.46, 1.41, 25.01], [2.13, 5.77, 25.02], [1.76, 3.61, 25.65], [6.75, 3.97, 26.15], [3.94, 3.2, 26.18], [6.24, 1.81, 26.55], [4.55, 5.35, 26.49], [6.83, 6.84, 26.9], [4.02, 0.29, 26.85], [1.84, -0.01, 27.14], [1.32, 2.12, 27.7], [2.12, 5.05, 27.79], [7.17, 4.6, 28.32], [3.51, 2.88, 28.37], [4.94, 4.99, 28.69], [5.74, 2.06, 28.84], [5.08, -0.01, 29.01], [3.01, 0.93, 29.58], [-0.01, 6.67, 29.94], [0.71, 1.45, 29.71], [1.1, 6.12, 54.68], [2.84, 1.71, 53.55], [6.55, 1.72, 53.56], [1.1, 3.8, 53.42], [4.69, 0.4, 52.15], [6.34, 5.35, 52.42], [3.05, 5.35, 52.41], [4.69, 2.85, 51.15], [1.09, 2.81, 51.1], [2.96, 0.31, 50.09], [6.43, 0.31, 50.09], [4.7, 5.28, 50.07], [1.09, 1.67, 48.74], [6.59, 3.96, 48.75], [2.84, 3.9, 48.73], [1.1, 6.4, 47.68], [4.71, 6.41, 47.67], [2.8, 1.65, 46.61], [6.56, 1.73, 46.61], [1.12, 3.95, 46.6], [4.72, 0.35, 45.26], [6.41, 5.25, 45.26], [2.97, 5.32, 45.26], [4.69, 2.81, 44.19], [1.11, 2.81, 44.19], [2.99, 0.36, 43.12], [6.45, 0.29, 43.14], [4.69, 5.27, 43.13], [1.09, 1.67, 41.78], [6.59, 3.96, 41.79], [2.84, 3.9, 41.77], [1.1, 6.4, 40.72], [4.71, 6.41, 40.71], [2.8, 1.65, 39.65], [6.56, 1.73, 39.65], [1.12, 3.95, 39.64], [4.72, 0.35, 38.3], [6.41, 5.25, 38.3], [2.97, 5.32, 38.3], [4.69, 2.81, 37.23], [1.11, 2.81, 37.23], [2.99, 0.36, 36.16], [6.45, 0.29, 36.18], [4.69, 5.27, 36.17], [1.11, 1.69, 34.78], [6.53, 3.81, 34.87], [2.84, 3.91, 34.82], [1.01, 6.44, 33.74], [4.67, 6.52, 33.83], [2.89, 1.68, 32.59], [6.71, 1.61, 32.28], [1.07, 3.93, 32.8], [4.83, 7.1, 31.24], [5.89, 4.66, 31.81], [2.82, 5.42, 31.42], [1.07, 3.58, 30.18]], "largest_force_eV_per_A": 0.032}, "notes_on_the_results": {"warnings": ["Alone, the slab of Sc₄C₃ has states deep in its gap, as a face that isn't fully reconstructed does. Its bare levels, the dipole and the work may therefore be far from a real surface's, and so may the line-up where the crystals hardly bond.", "The slab of RuIn₃ carries a field, by which its levels are put 0.16 eV lower at the interface than in its middle. The values are less sure for that.", "Alone, the slab of RuIn₃ has states deep in its gap, as a face that isn't fully reconstructed does. Its bare levels, the dipole and the work may therefore be far from a real surface's, and so may the line-up where the crystals hardly bond.", "Alone, the slab of Sc₄C₃ has rearranged, moving an atom of C by 2.2 Å. Its bare levels are that slab's, and the work is measured against it.", "The method joins the film to the table's slab again only where under 0.5 J/m² of work is left, so this joined cell is the search's own, and may not be the lowest. A lower one would have a higher work, and could have another line-up and dipole.", "The comparison with measurements had each search's own bare slabs and joined cell, so it doesn't test a work that is found this way."], "why_null": "Values of work_of_separation_J_per_m2 that aren't known to be sound are left out."}, "run_times": ["structure search with the learned potential PET-MAD and D3 (147 atoms): 535 s on 16 vCPUs (AMD EPYC).", "r²SCAN+rVV10 potentials and edges of a bulk crystal in our DFT code, 2 runs (14 to 16 atoms): 7 to 11 s each on 16 vCPUs (AMD EPYC, Intel Xeon).", "HSE06 band edges of a bulk crystal in our DFT code (14 atoms): 14 s on 16 vCPUs (AMD EPYC).", "HSE06 band edges of a bulk crystal in our DFT code (16 atoms): 5 s on 60 vCPUs (AMD EPYC).", "r²SCAN+rVV10 relaxation of a slab in our DFT code, 3 runs (56 to 147 atoms): 118 to 1,109 s each on 16 vCPUs (Intel Xeon).", "r²SCAN+rVV10 single point of a slab in our DFT code, 3 runs (56 to 147 atoms): 75 to 602 s each on 16 vCPUs (Intel Xeon).", "r²SCAN+rVV10 single point of the table's slab in our DFT code (91 atoms): 265 s on 16 vCPUs (Intel Xeon).", "HSE06 band edges of Sc₄C₃, at listed points and over the zone, in our DFT code (14 atoms): 19 s on 16 vCPUs (Intel Xeon).", "HSE06 band edges of RuIn₃, at listed points and over the zone, in our DFT code (16 atoms): 15 s on 16 vCPUs (Intel Xeon)."]}